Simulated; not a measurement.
{"formula": "Hf2TaRu5Si2", "space_group": "P4/mbm", "property": "Bader charges", "method": {"name": "r²SCAN, with Bader's analysis of the density", "program": "our DFT code", "known_error": "In our tests on over 100 crystals, our DFT code's and VASP's mean charges of an element differed by 0.01 e in the median, and by about 0.3 e at most, in perchlorates, where our DFT code's match a calculation with all the electrons."}, "notes": ["Sites are numbered by element in the order of the structure's list, and are given only where an element's atoms differ by 0.05 e or more.", "A Bader charge is not an oxidation state: in a salt it's usually smaller, and in an alloy it also counts how the atoms share the space.", "Our own script averages the atoms' charges, and gives any maximum of the density on a bond between two like atoms of a non-metal or metalloid to those atoms.", "Electrons between the atoms, as in an electride, count as an atom's unless the density has a maximum there.", "The values leave out spin–orbit coupling."], "values": {"mean_charges_e": {"Hf": 1.8, "Ta": 1.31, "Ru": -1.2, "Si": 0.54}, "charges_of_unlike_sites_e": {"Ru1": -1.29, "Ru2": -1.17}, "mean_basin_volumes_Å3": {"Hf": 13.0, "Ta": 13.7, "Ru": 18.6, "Si": 10.0}}, "structure": {"cell": {"a": 9.606, "c": 3.308}, "sites": [["Hf", "4g", 0.1735, 0.6735, 0], ["Ta", "2a", 0, 0, 0], ["Ru", "2c", 0, 0.5, 0.5], ["Ru", "8j", 0.071, 0.2088, 0.5], ["Si", "4g", 0.3761, 0.8761, 0]], "relaxed_in": "r²SCAN", "starting_structure": "a guess, made by putting other elements into another crystal's structure, and relaxing or resizing it with learned potentials"}, "ground_state": {"method": "r²SCAN", "program": "our DFT code", "energy_above_hull_meV_per_atom": 0, "magnetic_order": "none"}, "run_times": {"this_property": ["Our DFT code, r²SCAN single point with Bader charges (20 atoms, 288 k-points): 66 s on 16 vCPUs (Intel Xeon)."]}}